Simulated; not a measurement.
{"property": "ideal tensile strength", "host": "Os", "host_structure": "hcp", "load": "tension along [2 -1 -1 0]", "series": ["Ideal strengths of hcp Os", "The ideal strength of hcp crystals in tension along [2 -1 -1 0]"], "definition": "The crystal is stretched along [2 -1 -1 0], which is z, with its atoms and the other five stresses relaxed. The x axis is along [0 0 0 1]. The ideal strength is the first peak of the true stress against the engineering strain, along a path that keeps the cell's periodicity and the symmetry that the load leaves. It is an upper bound for a crystal with no defects, and real ones usually fail far below it.", "method": "r²SCAN, PBEsol and RPBE each relaxed the crystal and followed its own path, in VASP 6.6.1 (a patched build), in a cell of 2 atoms with 13,122 k-points and Methfessel–Paxton smearing of 0.16 eV. All values are from plane waves to 600 eV and the PAW dataset Os_sv_GW. Stresses were corrected for the basis's Pulay stress. An optimiser of ours relaxed whatever the load's symmetry leaves free, until what was left should change the stress by about 1% or 0.02 GPa, though a point, even the peak, can be some 6% high where the crystal is about to give way. The highest point was then nudged, within that symmetry, and relaxed again more tightly. A fall of under 2% or 0.12 GPa isn't counted as a peak. The peak is the highest calculated point, so its strain can be off by half a step, and its stress can be about 2% low. The runs had no spin, and at the highest stress a start from parallel moments found no lower state. r²SCAN's path was tested near its highest stress, and further back if it was unstable there. The test took the phonons by finite displacements (Phonopy), at the 16 wavevectors of a supercell of 32 atoms with 216 k-points, and long waves in every direction from the elastic constants under that stress. It misses instabilities at other wavevectors, and any that has healed by that strain. Wavevectors are in the conventional cell's reciprocal vectors. There is no spin–orbit coupling, zero-point motion or temperature.", "known_errors": "On the cases calculated so far, the main method missed its check against published measurements, most of them taken from abstracts or at second hand: the limit in tension should be at least the strength of the best whiskers, nanowires and sheets, and was 2.4 times that at the median of 31 axes. But it was over 10% below in 5, mostly fcc metals along [1 1 0], whose measurements are themselves doubtful. Over all, the order was right in 84% of the pairs whose measurements differ by over 30%. In a sample of cases, a finer k-mesh with less smearing moved most peaks by under 1%, but several metals' by up to 7%. Where a curve pauses, the mesh can also decide whether that pause counts as the first peak, and so change the value severalfold. Single points in a second code, our DFT code, on the same structures gave most peak stresses within 2%, and all over 1 GPa within 6%. A metal's first slope is less certain than its peak. ", "peak_stress_GPa": {"r2SCAN": 40.5, "PBEsol": 40.7, "RPBE": 36.1}, "agreement": "The methods span 4.6 GPa, or 12% of their mean size.", "strain_at_the_peak_percent": {"r2SCAN": 12.5, "PBEsol": 12.5, "RPBE": 12.5}, "how_the_path_ends": {"r2SCAN, PBEsol and RPBE": "The stress passes through a smooth peak."}, "earlier_instability": "In r²SCAN no tested phonon or long wave is clearly unstable at a strain of 10.0%, where the stress is 97% of its highest.", "peak_stress_over_modulus_under_this_load_r2SCAN": 0.059, "unstrained_crystal": {"space_group": "P6_3/mmc (194)", "conventional_cell_to_which_the_indices_refer": {"r2SCAN": {"a_ang": 2.738, "c_ang": 4.316, "gamma": 120.0}, "PBEsol": {"a_ang": 2.729, "c_ang": 4.308, "gamma": 120.0}, "RPBE": {"a_ang": 2.765, "c_ang": 4.361, "gamma": 120.0}}, "modulus_under_this_load_from_the_elastic_constants_r2SCAN_GPa": 687, "the_same_from_a_parabola_through_the_path's_first_three_points_r2SCAN_GPa": 683, "structure_r2SCAN": {"cell_ang": [[0.0, 0.0, 2.738], [0.0, -2.371, -1.369], [4.316, 0.0, 0.0]], "atoms_ang": ["Os 1.079 -1.581 0.000", "Os 3.237 -0.790 1.369"]}}, "path_r2SCAN": {"columns": ["strain_percent", "stress_GPa", "energy_meV_per_atom", "volume_change_percent", "strain_along_x_percent", "strain_along_y_percent", "the_Os–Os_bond_that_stretches_most_ang"], "rows": ["0.0 | 0.0 | 0.0 | 0.0 | 0.0 | 0.0 | 2.738", "1.0 | 6.5 | 2.9 | 0.6 | -0.2 | -0.2 | 2.765", "2.5 | 15.0 | 17.1 | 1.4 | -0.5 | -0.6 | 2.807", "5.0 | 26.3 | 62.2 | 2.7 | -1.0 | -1.2 | 2.875", "7.5 | 34.5 | 127.3 | 3.9 | -1.5 | -1.8 | 2.943", "10.0 | 39.3 | 205.2 | 5.0 | -2.1 | -2.5 | 3.012", "12.5 | 40.5 | 288.4 | 5.8 | -2.8 | -3.2 | 3.08", "13.8 | 39.8 | 329.5 | 6.1 | -3.2 | -3.7 | 3.115", "15.0 | 37.8 | 369.0 | 6.2 | -3.6 | -4.1 | 3.149"]}, "tests_of_stability_r2SCAN": {"columns": ["strain_percent", "lowest_phonon", "stiffness_of_the_softest_long_wave_GPa"], "rows": ["10.0 | 1.35 THz at q = (0.5, 0, 0.5) | 86.3"]}, "path_PBEsol_strain_percent_and_stress_GPa": "0.0 -0.01; 1.0 6.54; 2.5 15.1; 5.0 26.5; 7.5 34.6; 10.0 39.5; 12.5 40.7; 13.8 40.0; 15.0 37.9", "path_RPBE_strain_percent_and_stress_GPa": "0.0 0.02; 1.0 5.87; 2.5 13.6; 5.0 23.7; 7.5 30.9; 10.0 35.1; 12.5 36.1; 13.8 35.5; 15.0 33.6", "at_the_highest_stress_r2SCAN": {"space_group": "Cmcm (63)", "stresses_xx_yy_zz_yz_xz_xy_GPa_tension_positive": [0.0, -0.01, 40.5, 0.0, 0.0, 0.0], "bonds_in_the_cell_with_their_lengths_unstrained_and_here_ang": ["2 Os–Os: 2.74 to 3.08", "4 Os–Os: 2.68 to 2.70", "4 Os–Os: 2.74 to 2.76", "2 Os–Os: 2.68 to 2.62"], "structure": {"cell_ang": [[0.0, 0.0, 3.08], [0.0, -2.294, -1.54], [4.195, 0.0, 0.0]], "atoms_ang": ["Os 1.049 -1.506 0.000", "Os 3.146 -0.789 1.540"]}}, "run_times": ["r²SCAN relaxation of the crystal, in VASP (2 atoms): 495 s on 16 vCPUs (AMD EPYC).", "r²SCAN relaxations along the path, in VASP, 2 runs (2 atoms): 912 to 1,265 s each on 16 vCPUs (AMD EPYC, Intel Xeon).", "r²SCAN single point at the peak, and a trial of moments, in VASP (2 atoms): 838 s on 16 vCPUs (AMD EPYC).", "r²SCAN phonons and stiffness of the unstrained crystal, in VASP (36 atoms): 4,980 s on 32 vCPUs (Intel Xeon).", "r²SCAN phonons and stiffness of the strained crystal, in VASP (32 atoms): 8,563 s on 32 vCPUs (AMD EPYC).", "PBEsol relaxation of the crystal, in VASP (2 atoms): 101 s on 16 vCPUs (AMD EPYC).", "PBEsol relaxations along the path, in VASP (2 atoms): 841 s on 16 vCPUs (AMD EPYC).", "RPBE relaxation of the crystal, in VASP (2 atoms): 75 s on 16 vCPUs (AMD EPYC).", "RPBE relaxations along the path, in VASP (2 atoms): 513 s on 16 vCPUs (AMD EPYC)."]}